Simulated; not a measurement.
{"series": "The 180° wall on (21-30), an IDB* with a kink every 2½ cells, whose step moves those kinks, in AlN, a bulk crystal strained across its polar axis, by +2% in both directions, with c relaxed, as in a film, with a defect at (0.667, 0.333, 0) of the non-polar parent's cell, in a supercell of 216 sites", "what_changes": "the defect", "about": "These values are gathered from the members' own records, and the series may have further members that aren't given here. A pair of members is compared in the methods that have both. The methods disagree on it if two put it in opposite orders, each by more than any stated margin, and it's otherwise too close to tell if one is within that margin. Signs are counted likewise. A percentage is null where the mean size is within the margin. Agreement between methods doesn't show that they're right.", "quantities": [{"quantity": "the defect's binding energy to the wall, in eV", "methods_and_checks": ["Plane-wave PAW DFT at 0 K in the DFT code. The structures are r²SCAN+rVV10's, and the other methods are single points on those, scaled to their own lattices. No measured binding energy was found. In cells of 1.5 to 2.25 times the area, those of 54 cases in wurtzites changed on average by 7% of their mean size (one more took another form), three in PbTiO₃ by 27% and nine in HfO₂ by 23%."], "members": [{"member": "C in place of N, with a charge of −1", "r²SCAN+rVV10": 0.014, "r²SCAN": 0.013, "PBEsol": 0.01, "LDA": 0.013, "HSE06": 0.011}, {"member": "O in place of N, with a charge of +1", "r²SCAN+rVV10": 0.121, "r²SCAN": 0.12, "PBEsol": 0.117, "LDA": 0.118, "HSE06": 0.124}, {"member": "a vacancy of N, with a charge of +1", "r²SCAN+rVV10": 0.191, "r²SCAN": 0.186, "PBEsol": 0.172, "LDA": 0.179, "HSE06": 0.178}], "agreement": {"margin": 0.02, "all methods": {"on_each_member's_sign": {"agree": 2, "disagree": 0, "too_close_to_tell": 1}, "on_each_pair's_order": {"agree": 3, "disagree": 0}}, "r²SCAN against r²SCAN+rVV10": {"on_each_member's_sign": {"agree": 2, "disagree": 0, "too_close_to_tell": 1}, "on_each_pair's_order": {"agree": 3, "disagree": 0}, "mean_difference": -0.00233, "mean_absolute_difference_as_percent_of_the_mean_size": 2.1, "mean_absolute_difference_in_changes_between_members_as_percent_of_their_mean_size": 2.3}, "PBEsol against r²SCAN+rVV10": {"on_each_member's_sign": {"agree": 2, "disagree": 0, "too_close_to_tell": 1}, "on_each_pair's_order": {"agree": 3, "disagree": 0}, "mean_difference": -0.009, "mean_absolute_difference_as_percent_of_the_mean_size": 8.3, "mean_absolute_difference_in_changes_between_members_as_percent_of_their_mean_size": 8.5}, "LDA against r²SCAN+rVV10": {"on_each_member's_sign": {"agree": 2, "disagree": 0, "too_close_to_tell": 1}, "on_each_pair's_order": {"agree": 3, "disagree": 0}, "mean_difference": -0.00533, "mean_absolute_difference_as_percent_of_the_mean_size": 4.9, "mean_absolute_difference_in_changes_between_members_as_percent_of_their_mean_size": 6.2}, "HSE06 against r²SCAN+rVV10": {"on_each_member's_sign": {"agree": 2, "disagree": 0, "too_close_to_tell": 1}, "on_each_pair's_order": {"agree": 3, "disagree": 0}, "mean_difference": -0.00433, "mean_absolute_difference_as_percent_of_the_mean_size": 5.8, "mean_absolute_difference_in_changes_between_members_as_percent_of_their_mean_size": 9.0}}}, {"quantity": "the barrier of the step through the defect, as the mean of its two directions, less the clean wall's, in eV", "methods_and_checks": ["Plane-wave PAW DFT at 0 K in the DFT code. The structures are r²SCAN+rVV10's, and the other methods are single points on those, scaled to their own lattices. These barriers are for a periodic cell, and none has been checked against a measurement. In AlN eight defects' effects on one changed by 100% of their mean size, on average, in a cell of twice the area."], "members": [{"member": "C in place of N, with a charge of −1", "r²SCAN+rVV10": -0.16, "r²SCAN": -0.154, "PBEsol": -0.154, "LDA": -0.159, "HSE06": -0.155}, {"member": "O in place of N, with a charge of +1", "r²SCAN+rVV10": -0.156, "r²SCAN": -0.146, "PBEsol": -0.148, "LDA": -0.154, "HSE06": -0.15}, {"member": "a vacancy of N, with a charge of +1", "r²SCAN+rVV10": -0.321, "r²SCAN": -0.305, "PBEsol": -0.32, "LDA": -0.344, "HSE06": -0.322}], "agreement": {"margin": 0.02, "all methods": {"on_each_member's_sign": {"agree": 3, "disagree": 0}, "on_each_pair's_order": {"agree": 2, "disagree": 0, "too_close_to_tell": 1}}, "r²SCAN against r²SCAN+rVV10": {"on_each_member's_sign": {"agree": 3, "disagree": 0}, "on_each_pair's_order": {"agree": 2, "disagree": 0, "too_close_to_tell": 1}, "mean_difference": 0.0107, "mean_absolute_difference_as_percent_of_the_mean_size": 5.0, "mean_absolute_difference_in_changes_between_members_as_percent_of_their_mean_size": 6.1}, "PBEsol against r²SCAN+rVV10": {"on_each_member's_sign": {"agree": 3, "disagree": 0}, "on_each_pair's_order": {"agree": 2, "disagree": 0, "too_close_to_tell": 1}, "mean_difference": 0.005, "mean_absolute_difference_as_percent_of_the_mean_size": 2.4, "mean_absolute_difference_in_changes_between_members_as_percent_of_their_mean_size": 4.2}, "LDA against r²SCAN+rVV10": {"on_each_member's_sign": {"agree": 3, "disagree": 0}, "on_each_pair's_order": {"agree": 2, "disagree": 0, "too_close_to_tell": 1}, "mean_difference": -0.00667, "mean_absolute_difference_as_percent_of_the_mean_size": 4.1, "mean_absolute_difference_in_changes_between_members_as_percent_of_their_mean_size": 15.2}, "HSE06 against r²SCAN+rVV10": {"on_each_member's_sign": {"agree": 3, "disagree": 0}, "on_each_pair's_order": {"agree": 2, "disagree": 0, "too_close_to_tell": 1}, "mean_difference": 0.00333, "mean_absolute_difference_as_percent_of_the_mean_size": 1.9, "mean_absolute_difference_in_changes_between_members_as_percent_of_their_mean_size": 4.2}}}, {"quantity": "the highest climb to pass the defect, in the harder direction, less the clean wall's barrier, in eV", "methods_and_checks": ["Plane-wave PAW DFT at 0 K in the DFT code. The structures are r²SCAN+rVV10's, and the other methods are single points on those, scaled to their own lattices. These barriers are for a periodic cell, and none has been checked against a measurement. In AlN eight defects' effects on one changed by 100% of their mean size, on average, in a cell of twice the area."], "members": [{"member": "C in place of N, with a charge of −1", "r²SCAN+rVV10": 0.039, "r²SCAN": 0.039, "PBEsol": 0.035, "LDA": 0.038, "HSE06": 0.037}, {"member": "O in place of N, with a charge of +1", "r²SCAN+rVV10": 0.176, "r²SCAN": 0.177, "PBEsol": 0.165, "LDA": 0.166, "HSE06": 0.178}, {"member": "a vacancy of N, with a charge of +1", "r²SCAN+rVV10": 0.219, "r²SCAN": 0.217, "PBEsol": 0.195, "LDA": 0.202, "HSE06": 0.211}], "agreement": {"margin": 0.02, "all methods": {"on_each_member's_sign": {"agree": 3, "disagree": 0}, "on_each_pair's_order": {"agree": 3, "disagree": 0}}, "r²SCAN against r²SCAN+rVV10": {"on_each_member's_sign": {"agree": 3, "disagree": 0}, "on_each_pair's_order": {"agree": 3, "disagree": 0}, "mean_difference": -0.000333, "mean_absolute_difference_as_percent_of_the_mean_size": 0.7, "mean_absolute_difference_in_changes_between_members_as_percent_of_their_mean_size": 1.7}, "PBEsol against r²SCAN+rVV10": {"on_each_member's_sign": {"agree": 3, "disagree": 0}, "on_each_pair's_order": {"agree": 3, "disagree": 0}, "mean_difference": -0.013, "mean_absolute_difference_as_percent_of_the_mean_size": 9.0, "mean_absolute_difference_in_changes_between_members_as_percent_of_their_mean_size": 11.1}, "LDA against r²SCAN+rVV10": {"on_each_member's_sign": {"agree": 3, "disagree": 0}, "on_each_pair's_order": {"agree": 3, "disagree": 0}, "mean_difference": -0.00933, "mean_absolute_difference_as_percent_of_the_mean_size": 6.5, "mean_absolute_difference_in_changes_between_members_as_percent_of_their_mean_size": 8.9}, "HSE06 against r²SCAN+rVV10": {"on_each_member's_sign": {"agree": 3, "disagree": 0}, "on_each_pair's_order": {"agree": 3, "disagree": 0}, "mean_difference": -0.00267, "mean_absolute_difference_as_percent_of_the_mean_size": 2.8, "mean_absolute_difference_in_changes_between_members_as_percent_of_their_mean_size": 5.6}}}]}